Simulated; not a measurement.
{"property": "nucleation of a metal on a surface: a small cluster, flat against heaped", "metal": "Nb", "atoms": 4, "substrate": "bare wurtzite ZnO(10-10)", "series": ["Nb clusters on bare wurtzite ZnO(10-10), by the number of atoms", "Clusters of 4 atoms on bare wurtzite ZnO(10-10), by the metal", "Clusters of 4 Nb atoms, by the substrate"], "slab": "The slab was cut from the bulk crystal, with 4 bilayers, of which the lowest 2 are held. Its back is bare and relaxed. Its cell has 128 atoms.", "method": "Plane-wave PAW DFT, with a dipole correction, a 2×2 k-mesh shifted off Γ and 0.03 eV of Gaussian smearing, from which the energies are extrapolated to none. r²SCAN+rVV10 (cutoff 570 eV) chose the structures. PBEsol (510 eV) and rev-vdW-DF2 (510 eV) relaxed those again wherever they give a value, with no wider search. All are on r²SCAN+rVV10's lattice. HSE06+D3(BJ) (510 eV) gives single points on r²SCAN+rVV10's structures. In the DFT code each final energy had a search for lower electronic states with collinear spins, which doesn't try every magnetic order. There is no spin–orbit, zero-point or thermal term, and no vibrations were calculated. The free atom is in each method's lowest state, which needn't be the real atom's.", "search": "The learned potentials PET-MAD-S v1.6.0 and PET-OMat-S v1.0.0 (with D3) and a third one relaxed 450 random, grown and altered starts, and any that split or came within 4.3 Å of its periodic image was dropped. r²SCAN+rVV10 at 450 eV on a 1×1 k-mesh shifted off Γ began to relax 22 of their low structures, and went on with 9, of which 4 had the full settings. A potential also chose some of the relaxations' steps, but every structure here ends on DFT's own forces (at most 0.06 eV/Å, or 0.08 in the other relaxed methods).", "definitions": "A cluster is heaped if an atom sits on top of others, or stands over 1.2 Å above one and clearly further from the slab, so an upright one counts. Any other is called flat, and can be tilted, puckered or even three-dimensional. Either may be a saddle. One under which a bond of the slab has parted counts apart, as reacted. Reactions, alloying and defects weren't searched for. But for their difference, the energies are of the lower of flat and heaped, and a positive binding is a gain.", "known_errors": "This method missed our own marks against measurements. In r²SCAN+rVV10, dimers' binding on metals had a median error of 47% (0.09 eV; always guessing the measured median gives 34%), too strong in 6 of 14, with the right sign in 10 of 11 changes over 0.1 eV. Lone atoms' binding, nearly all on metals, had a median error of 26% (0.53 eV; always guessing the measured median gives 15%), too strong in 21 of 26, with the right sign in 48 of 62 changes over 0.1 eV. Whether the flat cluster of six is the lower gave the observed wetting in 50 of 59 pairs, and wrongly said 'wets' in 9 and 'does not wet' in 0, while guessing that metals alone are wetted gets 50. No nitride, silica or passivated face was among these. A search of twice the effort from another seed, on 25 random pairs of this sort, ended over 0.1 eV lower for 8 of 129 structures and as much higher for 1 (by at most 1.2 eV, or 11% of that one's binding against free atoms). It found 6 forms that the first hadn't, and missed 3. With a denser mesh (and a metal one layer thicker) or a wider sheet, the binding per atom of 12 clusters of four against free atoms moved by at most 0.09 eV (2%). Heaped less flat moved by at most 0.11 eV (10% of its mean size), but for one case whose new search missed the lowest heap, by 2.0 eV.", "doubts": ["Some of these results are doubtful; see the notes after them."], "note": "Its flat form's atoms differ in height by 1.1 Å, so that form isn't a level layer.", "energies_eV": {"heaped less flat, for the whole cluster (positive if flat is lower)": {"r²SCAN+rVV10": 0.76, "PBEsol": 0.35, "rev-vdW-DF2": 0.55, "HSE06+D3(BJ)": 1.01}, "binding per atom, against lone adatoms": {"r²SCAN+rVV10": 1.39, "PBEsol": 1.7, "rev-vdW-DF2": 1.45, "HSE06+D3(BJ)": 1.44}, "binding of the last atom, against a lone adatom": {"r²SCAN+rVV10": 1.6, "PBEsol": 1.39, "rev-vdW-DF2": 1.56}, "energy per atom over the bulk metal": {"r²SCAN+rVV10": 1.94, "PBEsol": 2.08, "rev-vdW-DF2": 1.88}, "binding per atom, against free atoms": {"r²SCAN+rVV10": 4.82, "PBEsol": 5.62, "rev-vdW-DF2": 5.46, "HSE06+D3(BJ)": 4.72}, "binding against two clusters, of 2 and 2 atoms": {"r²SCAN+rVV10": 1.26, "HSE06+D3(BJ)": 1.79}}, "agreement_on_the_sign": {"heaped less flat, for the whole cluster (positive if flat is lower)": "all 4 methods agree", "binding per atom, against lone adatoms": "all 4 methods agree"}, "reacted_over_the_lowest_intact_in_r²SCAN+rVV10_eV": -3.19, "structures_in_r²SCAN+rVV10": {"surface_cell_ang": [[12.9, 0.0], [0.0, 10.39]], "flat": {"shape": "three-dimensional", "raised_atoms": 0, "distances_between_neighbours_ang": [2.43, 2.59, 2.6, 2.66], "each_atom's_nearest_in_the_slab_ang": ["O 2.00", "O 2.03", "Zn 2.66, Zn 2.77", "O 1.94, O 1.97"], "heights_over_the_clean_slab's_highest_atom_but_H_ang": [1.76, 1.83, 2.47, 1.35], "largest_move_of_a_slab_atom_but_H_ang": 0.86, "bader_charge_e": 2.31, "atoms'_Hirshfeld_moments_muB": [0.8, -0.6, 0.1, 1.4], "moment_of_the_cell_muB": 2.0, "highest_filled_and_lowest_empty_level_on_the_mesh_from_the_vacuum_eV": [-3.7, -3.53], "binding_within_the_cluster_lifted_off_and_frozen_eV": 8.32, "binding_of_that_frozen_cluster_to_the_slab_eV": 10.97, "distance_to_its_periodic_image_ang": 5.8, "atoms_from_its_middle_ang": ["Nb -1.32 -1.57 -0.09", "Nb 1.09 -1.81 -0.02", "Nb 0.14 0.53 0.62", "Nb 0.10 2.86 -0.50"], "nearest_slab_atoms_ang": ["O 1.55 3.29 -1.71", "O -1.40 3.18 -1.75", "O -1.55 -1.95 -2.05", "O 1.62 -1.97 -1.97", "Zn 1.60 0.79 -1.59", "Zn 0.05 3.86 -3.01", "Zn -1.45 0.91 -1.62", "Zn 1.53 -4.03 -1.74", "Zn -1.30 -3.98 -1.66", "Zn 0.06 -1.31 -2.98", "Zn -3.27 -1.34 -2.78", "O 0.08 0.61 -2.95"]}, "heaped": {"shape": "three-dimensional", "raised_atoms": 1, "distances_between_neighbours_ang": [2.39, 2.53, 2.64, 2.66, 2.85, 2.87], "each_atom's_nearest_in_the_slab_ang": ["O 2.16", "O 2.24, O 2.24, Zn 2.54, Zn 2.54", "O 2.14", "Zn 4.28"], "heights_over_the_clean_slab's_highest_atom_but_H_ang": [1.86, 1.45, 1.86, 3.72], "largest_move_of_a_slab_atom_but_H_ang": 0.36, "bader_charge_e": 1.82, "atoms'_Hirshfeld_moments_muB": [0.3, 0.4, -0.6, -1.3], "moment_of_the_cell_muB": -1.8, "work_function_eV": 3.61, "binding_within_the_cluster_lifted_off_and_frozen_eV": 11.24, "binding_of_that_frozen_cluster_to_the_slab_eV": 7.29, "distance_to_its_periodic_image_ang": 7.9, "atoms_from_its_middle_ang": ["Nb 1.19 -1.00 -0.36", "Nb 0.01 1.56 -0.77", "Nb -1.21 -1.01 -0.37", "Nb 0.02 0.45 1.50"], "nearest_slab_atoms_ang": ["O -1.59 -2.27 -2.04", "O 1.62 -2.30 -2.04", "O -1.46 2.66 -2.06", "O 1.47 2.67 -2.05", "Zn 1.74 0.69 -2.41", "Zn -1.73 0.69 -2.42", "O 0.00 0.28 -3.43", "Zn 0.01 3.40 -3.17", "Zn 0.02 -1.63 -3.14"]}, "reacted": {"shape": "planar", "distances_between_neighbours_ang": [2.47, 2.56, 2.78, 3.12, 3.3], "each_atom's_nearest_in_the_slab_ang": ["O 2.06", "O 1.96", "O 1.83, O 1.90, O 1.98", "O 1.89"], "heights_over_the_clean_slab's_highest_atom_but_H_ang": [1.46, 1.59, 0.25, 0.45], "slab_bonds_parted": {"O–Zn": 8}, "largest_move_of_a_slab_atom_but_H_ang": 2.87, "bader_charge_e": 4.82, "atoms'_Hirshfeld_moments_muB": [0.1, 0.8, 0.0, 0.1], "moment_of_the_cell_muB": 1.2, "work_function_eV": 3.3, "distance_to_its_periodic_image_ang": 8.0, "atoms_from_its_middle_ang": ["Nb -0.10 -1.13 0.52", "Nb 2.38 -0.50 0.65", "Nb -2.67 0.55 -0.69", "Nb 0.40 1.07 -0.49"], "nearest_slab_atoms_ang": ["O -1.58 1.51 -1.81", "O 1.37 1.13 -2.11", "O -1.49 0.37 0.79", "O 3.29 -1.40 -0.83", "O -3.24 -1.33 -0.92", "O -4.52 1.08 -1.67", "Zn 0.04 3.45 0.60", "Zn -1.13 -1.57 -1.87", "Zn 1.38 -1.03 -1.87", "Zn 0.28 -3.56 -0.64", "Zn -2.98 3.14 0.16", "Zn 3.16 1.90 -0.53", "Zn -4.96 -0.89 -1.88"]}}, "states_in_HSE06+D3(BJ)": {"flat": {"moment_of_the_cell_muB": 2.0, "highest_filled_and_lowest_empty_level_on_the_mesh_from_the_vacuum_eV": [-3.78, -3.24]}, "heaped": {"moment_of_the_cell_muB": -2.0, "highest_filled_and_lowest_empty_level_on_the_mesh_from_the_vacuum_eV": [-3.4, -3.26]}, "clean slab": {"band_edges_from_the_vacuum_on_a_2x2_mesh_through_Gamma_eV": [-6.7, -4.17]}, "D3's_part_of_heaped_less_flat_which_can_jump_with_coordination_eV": 0.12}, "lone_adatom": {"binding_against_the_free_atom_eV": {"r²SCAN+rVV10": 3.43, "PBEsol": 3.92, "rev-vdW-DF2": 4.01, "HSE06+D3(BJ)": 3.29}, "in_r²SCAN+rVV10": {"each_atom's_nearest_in_the_slab_ang": ["O 2.09, O 2.10"], "heights_over_the_clean_slab's_highest_atom_but_H_ang": [1.35], "largest_move_of_a_slab_atom_but_H_ang": 0.52, "bader_charge_e": 0.93, "atoms'_Hirshfeld_moments_muB": [2.7], "moment_of_the_cell_muB": 3.0, "highest_filled_and_lowest_empty_level_on_the_mesh_from_the_vacuum_eV": [-4.15, -3.85]}}, "free_atom's_unpaired_electrons": {"r²SCAN+rVV10": 5.0, "PBEsol": 5.0, "rev-vdW-DF2": 5.0, "HSE06+D3(BJ)": 5.0}, "bulk_metal_cohesive_energy_eV": {"r²SCAN+rVV10": 6.76, "PBEsol": 7.7, "rev-vdW-DF2": 7.34}, "clean_slab_in_r²SCAN+rVV10": {"band_edges_from_the_vacuum_on_a_2x2_mesh_through_Gamma_eV": [-5.91, -4.65]}, "other_runs": "Those of the lone adatom, the clean slab and the other references are in this pair's record of two atoms, and each smaller cluster's in its own.", "notes_on_the_results": {"doubts": ["With 1, 2, 3 and 4 Nb a reacted structure lies lower in r²SCAN+rVV10, so the intact ones that the energies use are only metastable.", "The program questioned the state or energy of the heaped cluster in HSE06+D3(BJ) (gap_may_close), the free atom in PBEsol (fractionally_occupied_shell) and the free atom in rev-vdW-DF2 (fractionally_occupied_shell)."]}, "run_times": ["relaxations with a learned potential, and not DFT, 5 runs (132 atoms): 1 to 21 s each on one shared H100.", "search for a cluster's structures on the learned potential PET-MAD-S v1.6.0 (132 atoms): 798 s on 8 vCPUs (AMD EPYC).", "search for a cluster's structures on the learned potential PET-OMat-S v1.0.0 (132 atoms): 736 s on 8 vCPUs (AMD EPYC).", "r²SCAN+rVV10 points of a first look at a cluster, in the DFT code, 11 runs (132 atoms): 18 to 35 s each on one H100.", "r²SCAN+rVV10 points of a first look at a cluster (first steps chosen on PET-OMat-S v1.0.0, corrected to them), in the DFT code, 5 runs (132 atoms): 24 to 41 s each on one H100.", "r²SCAN+rVV10 points of a first look at a cluster (first steps chosen on PET-MAD-S v1.6.0, corrected to them), in the DFT code, 6 runs (132 atoms): 24 to 50 s each on one H100.", "r²SCAN+rVV10 points that relax a cluster (first steps chosen on PET-MAD-S v1.6.0, corrected to them), in the DFT code, 5 runs (132 atoms): 21 to 41 s each on one H100.", "r²SCAN+rVV10 points that relax a cluster, in the DFT code, 3 runs (132 atoms): 20 to 41 s each on one H100.", "r²SCAN+rVV10 points that relax a cluster (first steps chosen on PET-OMat-S v1.0.0, corrected to them), in the DFT code (132 atoms): 57 s on one H100.", "r²SCAN+rVV10 points that relax a cluster, with the search for lower states, in the DFT code (132 atoms): 59 s on one H100.", "r²SCAN+rVV10 points that relax a cluster, with the search for lower states (first steps chosen on PET-MAD-S v1.6.0, corrected to them), in the DFT code, 2 runs (132 atoms): 45 to 56 s each on one H100.", "r²SCAN+rVV10 points that relax a cluster, with the search for lower states (first steps chosen on PET-OMat-S v1.0.0, corrected to them), in the DFT code (132 atoms): 102 s on one H100.", "PBEsol points that relax a cluster, with the search for lower states, in the DFT code (132 atoms): 45 s on one H100.", "rev-vdW-DF2 points that relax a cluster, with the search for lower states, in the DFT code (132 atoms): 54 s on one H100.", "HSE06+D3(BJ) single point of a cluster on its slab, with the search for lower states, in the DFT code, 2 runs (132 atoms): 137 to 141 s each on one H100.", "r²SCAN+rVV10 single points of a cluster lifted off its slab, with the search for lower states, in the DFT code, 2 runs (4 atoms): 22 to 29 s each on one H100.", "PBEsol points that relax a cluster, with the search for lower states (first steps chosen on PET-OMat-S v1.0.0, corrected to them), in the DFT code (132 atoms): 88 s on one H100.", "rev-vdW-DF2 points that relax a cluster, with the search for lower states (first steps chosen on PET-OMat-S v1.0.0, corrected to them), in the DFT code (132 atoms): 66 s on one H100."]}